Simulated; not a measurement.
{"material": "amorphous Sr₄₉Si₃₇Sc₁₄ oxide", "family": "silicate, aluminate and oxynitride glasses", "design": {"Al": 0, "Mg": 0, "Sr": 49, "La": 0, "Y": 0, "Sc": 14, "Ta": 0, "Ti": 0, "nitrogen": 0}, "nominal_atomic_percent": {"Sr": 20.08, "Si": 15.16, "Sc": 5.74, "O": 59.02}, "method": "One small cell of this glass, which a learned potential quenched from the melt. r²SCAN in the DFT code relaxed the atoms without spin, in a cell whose volume the potential had set, and HSE06 was run on the result. A gap lies between a cell's highest filled and lowest empty levels at Γ, so tail and defect states count. The formation energy is from the elements' crystals and O₂ and N₂ molecules, with no correction. The quench is many orders of magnitude faster than any real melt's, and the glass has no hydrogen or pores, so a deposited film may be denser or lighter. This composition may crystallise or unmix when it is really melted.", "check_against_measurements": "None of these values has been checked against measurements.", "atoms_in_the_cell": {"O": 46, "Sc": 4, "Si": 12, "Sr": 16}, "shows_crystalline_order": false, "formation_energy_ev_per_atom": -3.228, "r2scan_gap_ev": 4.139, "hse06_gap_ev": 5.173, "relaxation": {"converged": true, "steps": 6, "energy_change_ev": -0.119, "largest_force_left_ev_per_angstrom": 0.043}, "structure_from_the_learned_potential": {"cubic_cell_side_angstrom": 10.589, "positions_angstrom": {"O": [[2.984, 0.292, 5.541], [8.56, 2.484, 1.437], [4.724, 8.876, 5.618], [5.9, 4.112, 3.475], [2.075, 4.679, 9.245], [0.862, 3.966, 2.063], [1.742, 7.328, 0.931], [10.291, 1.53, 8.592], [3.117, 2.949, 7.385], [7.077, 2.08, 4.398], [4.68, 4.033, 9.18], [5.17, 9.649, 0.354], [1.909, 9.36, 2.519], [4.067, 7.571, 2.266], [4.066, 10.064, 7.856], [8.416, 1.842, 6.853], [6.329, 4.109, 6.133], [5.532, 0.807, 5.97], [6.786, 9.22, 7.272], [2.068, 6.919, 3.66], [7.456, 10.558, 1.466], [0.966, 9.091, 7.873], [2.394, 1.866, 2.571], [0.659, 5.726, 5.608], [9.742, 4.042, 7.955], [0.784, 8.309, 5.374], [2.63, 3.801, 4.233], [7.136, 9.148, 4.609], [10.011, 0.319, 0.887], [6.641, 0.715, 9.601], [9.685, 10.113, 6.174], [2.649, 2.132, 9.807], [6.507, 6.124, 0.789], [8.37, 4.447, 4.45], [3.546, 5.54, 6.461], [7.325, 8.22, 9.958], [9.53, 7.641, 7.318], [9.153, 0.534, 3.398], [4.618, 7.254, 8.635], [9.06, 6.389, 0.126], [3.574, 4.249, 1.844], [0.493, 2.508, 6.241], [6.275, 6.869, 5.998], [10.028, 7.006, 3.438], [7.157, 5.756, 8.761], [5.248, 1.414, 1.374]], "Sc": [[5.34, 5.636, 7.53], [1.978, 4.129, 6.087], [5.59, 8.956, 8.968], [8.0, 0.46, 5.158]], "Si": [[2.316, 3.521, 2.604], [9.842, 2.523, 7.352], [10.462, 8.783, 6.69], [7.509, 6.581, 10.139], [4.342, 10.374, 6.256], [3.129, 3.459, 8.95], [6.977, 3.684, 4.638], [6.148, 0.382, 0.521], [2.467, 7.846, 2.312], [6.353, 8.488, 5.872], [8.812, 0.925, 1.845], [0.639, 6.904, 4.49]], "Sr": [[0.235, 2.628, 0.05], [6.336, 8.281, 2.119], [0.961, 0.469, 4.149], [10.206, 8.469, 1.414], [3.02, 0.323, 0.865], [9.296, 4.902, 2.353], [5.986, 3.697, 1.053], [1.862, 0.823, 7.742], [4.591, 1.925, 3.905], [6.096, 2.279, 7.746], [8.517, 5.635, 6.488], [3.716, 6.065, 0.12], [8.726, 10.22, 8.689], [2.879, 7.811, 6.969], [4.294, 5.736, 4.113], [0.13, 6.101, 8.988]]}}, "structure_relaxed_by_dft": {"cubic_cell_side_angstrom": 10.589, "positions_angstrom": {"O": [[3.025, 0.307, 5.552], [8.54, 2.479, 1.447], [4.723, 8.876, 5.651], [5.9, 4.084, 3.483], [2.058, 4.717, 9.235], [0.892, 3.955, 2.033], [1.745, 7.344, 0.968], [10.301, 1.515, 8.566], [3.068, 2.987, 7.378], [7.094, 2.065, 4.391], [4.651, 4.054, 9.172], [5.165, 9.654, 0.328], [1.914, 9.387, 2.532], [4.074, 7.597, 2.267], [4.093, 10.087, 7.878], [8.424, 1.845, 6.819], [6.316, 4.1, 6.13], [5.589, 0.779, 5.987], [6.794, 9.156, 7.299], [2.079, 6.94, 3.673], [7.421, 10.548, 1.503], [0.968, 9.106, 7.874], [2.419, 1.864, 2.559], [0.672, 5.711, 5.596], [9.725, 4.017, 7.959], [0.771, 8.307, 5.387], [2.65, 3.796, 4.219], [7.136, 9.15, 4.628], [9.954, 0.299, 0.834], [6.666, 0.761, 9.636], [9.685, 10.116, 6.201], [2.624, 2.169, 9.804], [6.463, 6.122, 0.775], [8.366, 4.437, 4.465], [3.565, 5.559, 6.451], [7.327, 8.218, 10.003], [9.536, 7.632, 7.334], [9.187, 0.521, 3.375], [4.617, 7.25, 8.614], [9.037, 6.348, 0.151], [3.585, 4.256, 1.836], [0.493, 2.506, 6.218], [6.273, 6.855, 5.951], [10.036, 6.986, 3.441], [7.152, 5.786, 8.756], [5.234, 1.419, 1.367]], "Sc": [[5.328, 5.631, 7.502], [1.976, 4.137, 6.054], [5.609, 8.927, 8.954], [8.018, 0.472, 5.154]], "Si": [[2.338, 3.514, 2.584], [9.849, 2.509, 7.332], [10.457, 8.785, 6.707], [7.492, 6.577, 10.151], [4.37, 10.381, 6.283], [3.101, 3.489, 8.938], [6.977, 3.669, 4.642], [6.139, 0.382, 0.524], [2.477, 7.876, 2.335], [6.352, 8.475, 5.88], [8.796, 0.919, 1.83], [0.648, 6.905, 4.499]], "Sr": [[0.196, 2.649, 0.008], [6.338, 8.274, 2.094], [0.983, 0.49, 4.19], [10.209, 8.467, 1.47], [3.027, 0.369, 0.835], [9.329, 4.84, 2.401], [5.961, 3.695, 1.064], [1.865, 0.847, 7.721], [4.622, 1.873, 3.921], [6.127, 2.292, 7.759], [8.491, 5.643, 6.472], [3.698, 6.067, 0.127], [8.728, 10.232, 8.707], [2.864, 7.815, 6.954], [4.312, 5.735, 4.097], [0.062, 6.052, 8.964]]}}, "run_times": ["a learned potential's quench at 7 K/ps in LAMMPS, 4 melts to a run, 4 runs (398 to 400 atoms): 3,008 to 3,203 s each on 4 vCPUs (AMD EPYC).", "a learned potential's quench of 6 small cells in LAMMPS (78 atoms): 189 s on 4 vCPUs (AMD EPYC).", "r²SCAN relaxation, 6 runs (78 to 83 atoms): 45 to 90 s each on 16 vCPUs (Intel Xeon).", "r²SCAN single point, 6 runs (78 to 83 atoms): 7 to 15 s each on 16 vCPUs (Intel Xeon).", "HSE06 single point, 6 runs (78 to 83 atoms): 20 to 43 s each on 16 vCPUs (AMD EPYC, Intel Xeon)."]}